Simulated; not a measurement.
{"solid": "WCl4", "about": "A crystal that was tested as a rival to conductors in their atomic layer deposition. It may be unstable, or no solid at these temperatures. It was relaxed from a database's structure, with no shaking. No other forms were searched, so this needn't be the lowest or the usual one.", "method": "Plane-wave PAW DFT, with no Hubbard U or spin–orbit coupling. rev-vdW-DF2 made the structures, and the other functionals are single points on those. Each energy had a search for lower electronic states, and is extrapolated to no smearing. optB88-vdW is close kin to rev-vdW-DF2, so their agreement shows little, and RPBE has no dispersion, which leaves layered and molecular crystals strained or unbound. Every functional's thermal terms come from rev-vdW-DF2's harmonic phonons (by phonopy), at a fixed volume, with no electronic, magnetic or configurational entropy. Melting, sublimation and other changes of phase are ignored.", "lab_check": "This sort of solid hasn't been checked against measurements here.", "formation_in_eV_an_atom": {"from": "solid W and Cl₂ as an ideal gas at 1 bar", "static_energy": {"rev-vdW-DF2": -1.021, "r²SCAN+rVV10": -1.112, "optB88-vdW": -1.101, "RPBE": -0.743}, "agreement_on_that": "The methods agree on the sign, and range over 0.37 eV an atom, or 37% of their mean.", "enthalpy_at_298_K": {"rev-vdW-DF2": -1.004, "r²SCAN+rVV10": -1.095, "optB88-vdW": -1.084, "RPBE": -0.726}, "free_energy_at_200_°C": {"rev-vdW-DF2": -0.689, "r²SCAN+rVV10": -0.78, "optB88-vdW": -0.769, "RPBE": -0.411}, "free_energy_at_300_°C": {"rev-vdW-DF2": -0.625, "r²SCAN+rVV10": -0.716, "optB88-vdW": -0.705, "RPBE": -0.347}, "free_energy_at_400_°C": {"rev-vdW-DF2": -0.562, "r²SCAN+rVV10": -0.652, "optB88-vdW": -0.642, "RPBE": -0.283}}, "in_rev-vdW-DF2": {"space_group": "C2/m (12)", "volume_in_Å³_an_atom": 23.41, "shortest_distances_in_Å": {"Cl–Cl": 3.077, "Cl–W": 2.301, "W–W": 2.652}, "structure": {"cell": {"a_Å": 6.728, "b_Å": 6.728, "c_Å": 8.181, "alpha": 125.449, "beta": 125.449, "gamma": 57.394}, "fractional_positions": "W 0.7948 0.2052 0.0000; W 0.2052 0.7948 0.0000; Cl 0.3158 0.3158 0.8462; Cl 0.7795 0.7795 0.8161; Cl 0.7327 0.2090 0.6939; Cl 0.2090 0.7327 0.6939; Cl 0.7910 0.2673 0.3061; Cl 0.2673 0.7910 0.3061; Cl 0.2205 0.2205 0.1839; Cl 0.6842 0.6842 0.1538"}, "phonons": {"atoms_in_the_supercell": 30, "highest_in_cm⁻¹_with_no_LO–TO_splitting": 387, "zero_point_energy_in_eV_an_atom": 0.037, "entropy_at_298_K_in_J/K_a_mole_of_formula_units": 156.9}}, "Kohn–Sham_gap_in_eV_on_the_k-mesh,_which_can_miss_the_band_edges_or_a_crossing": {"rev-vdW-DF2": 0.18, "r²SCAN+rVV10": 0.39, "optB88-vdW": 0.19, "RPBE": 0.22}, "doubts": ["Some of these results are doubtful; see the notes after them."], "notes_on_the_results": {"doubts": ["0.5% of its modes are imaginary, down to 31i cm⁻¹, so either this structure would distort or the supercell or its k-mesh is too small. They count as 50 cm⁻¹, which makes its entropy doubtful."]}, "run_times": ["rev-vdW-DF2 relaxation of a crystal (10 atoms): 15 s on 16 vCPUs (AMD EPYC).", "rev-vdW-DF2 single point, with a search for lower electronic states (10 atoms): 12 s on 16 vCPUs (AMD EPYC).", "r²SCAN+rVV10 single point, with a search for lower electronic states (10 atoms): 27 s on 16 vCPUs (AMD EPYC).", "optB88-vdW single point, with a search for lower electronic states (10 atoms): 17 s on 16 vCPUs (AMD EPYC).", "RPBE single point, with a search for lower electronic states (10 atoms): 12 s on 16 vCPUs (AMD EPYC).", "rev-vdW-DF2 forces for phonopy's finite displacements, in the DFT code (30 atoms): 53 s on 16 vCPUs (AMD EPYC)."]}